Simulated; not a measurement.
{"series": "Paramagnetic pairs with Si on a site of Al in α-Al₂O₃, at the charge +2", "what_changes": "its partner (a small v is a vacancy)", "about": "These values are gathered from the members' own records, and the series may have further members that aren't given here. A pair of members is compared in the methods that have both. The methods disagree on it if two put it in opposite orders, each by more than any stated margin, and it's otherwise too close to tell if one is within that margin. Signs are counted likewise. A percentage is null where the mean size is within the margin. Agreement between methods doesn't show that they're right.", "quantities": [{"quantity": "the principal hyperfine coupling of ²⁷Al, for the shell and along the axis where it's largest in HSE06, in MHz", "methods_and_checks": ["These are calculated by DFT in VASP, in HSE06, a dielectric-dependent PBE0, r²SCAN and PBEsol, all at HSE06's static structure, with no spin–orbit coupling. Even in the hybrids, a small isotropic part can be off by tens of per cent or more for that reason, as each record's tests on radicals show. Each cell has one k-point. For the same spin density a coupling goes as 1/S. Against measured couplings, HSE06's median error in size was 7% for nuclei other than transition-metal guests' own, which passed our check, and 39% for those, which missed it: d³ and d⁵ ions were too small, and the d⁷ and d⁸ ions of Co, Ni and Cu too large."], "members": [{"member": "C_O, S = 1/2", "HSE06": 42.1, "DD-PBE0": 42.8, "r²SCAN": 37.5, "PBEsol": 42.5}, {"member": "Ca_Al, S = 1", "HSE06": -12.7, "DD-PBE0": -14.2, "r²SCAN": -9.87, "PBEsol": -7.71}], "agreement": {"margin": 1.0, "all methods": {"on_each_member's_sign": {"agree": 2, "disagree": 0}, "on_each_pair's_order": {"agree": 1, "disagree": 0}}, "DD-PBE0 against HSE06": {"on_each_member's_sign": {"agree": 2, "disagree": 0}, "on_each_pair's_order": {"agree": 1, "disagree": 0}, "mean_difference": -0.4, "mean_absolute_difference_as_percent_of_the_mean_size": 4.0, "mean_absolute_difference_in_changes_between_members_as_percent_of_their_mean_size": 4.0}, "r²SCAN against HSE06": {"on_each_member's_sign": {"agree": 2, "disagree": 0}, "on_each_pair's_order": {"agree": 1, "disagree": 0}, "mean_difference": -0.885, "mean_absolute_difference_as_percent_of_the_mean_size": 13.6, "mean_absolute_difference_in_changes_between_members_as_percent_of_their_mean_size": 13.6}, "PBEsol against HSE06": {"on_each_member's_sign": {"agree": 2, "disagree": 0}, "on_each_pair's_order": {"agree": 1, "disagree": 0}, "mean_difference": 2.69, "mean_absolute_difference_as_percent_of_the_mean_size": 9.8, "mean_absolute_difference_in_changes_between_members_as_percent_of_their_mean_size": 8.4}}}, {"quantity": "the principal hyperfine coupling of ¹⁷O, for the shell and along the axis where it's largest in HSE06, in MHz", "methods_and_checks": ["These are calculated by DFT in VASP, in HSE06, a dielectric-dependent PBE0, r²SCAN and PBEsol, all at HSE06's static structure, with no spin–orbit coupling. Even in the hybrids, a small isotropic part can be off by tens of per cent or more for that reason, as each record's tests on radicals show. Each cell has one k-point. For the same spin density a coupling goes as 1/S. Against measured couplings, HSE06's median error in size was 7% for nuclei other than transition-metal guests' own, which passed our check, and 39% for those, which missed it: d³ and d⁵ ions were too small, and the d⁷ and d⁸ ions of Co, Ni and Cu too large."], "members": [{"member": "C_O, S = 1/2", "HSE06": -40.8, "DD-PBE0": -41.7, "r²SCAN": -45.0, "PBEsol": -37.6}, {"member": "Ca_Al, S = 1", "HSE06": -116.0, "DD-PBE0": -123.0, "r²SCAN": -119.0, "PBEsol": -84.4}], "agreement": {"margin": 1.0, "all methods": {"on_each_member's_sign": {"agree": 2, "disagree": 0}, "on_each_pair's_order": {"agree": 1, "disagree": 0}}, "DD-PBE0 against HSE06": {"on_each_member's_sign": {"agree": 2, "disagree": 0}, "on_each_pair's_order": {"agree": 1, "disagree": 0}, "mean_difference": -3.95, "mean_absolute_difference_as_percent_of_the_mean_size": 5.0, "mean_absolute_difference_in_changes_between_members_as_percent_of_their_mean_size": 8.1}, "r²SCAN against HSE06": {"on_each_member's_sign": {"agree": 2, "disagree": 0}, "on_each_pair's_order": {"agree": 1, "disagree": 0}, "mean_difference": -3.6, "mean_absolute_difference_as_percent_of_the_mean_size": 4.6, "mean_absolute_difference_in_changes_between_members_as_percent_of_their_mean_size": 1.6}, "PBEsol against HSE06": {"on_each_member's_sign": {"agree": 2, "disagree": 0}, "on_each_pair's_order": {"agree": 1, "disagree": 0}, "mean_difference": 17.4, "mean_absolute_difference_as_percent_of_the_mean_size": 22.2, "mean_absolute_difference_in_changes_between_members_as_percent_of_their_mean_size": 37.8}}}]}